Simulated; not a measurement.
{"formula": "Ba2SnTe4", "space_group": "P2_1/c", "property": "Bader charges", "method": {"name": "r²SCAN+rVV10, with Bader's analysis of the density", "program": "our DFT code", "known_error": "In our tests on over 100 crystals, our DFT code's and VASP's mean charges of an element differed by 0.01 e in the median, and by about 0.3 e at most, in perchlorates, where our DFT code's match a calculation with all the electrons."}, "notes": ["Sites are numbered by element in the order of the structure's list, and are given only where an element's atoms differ by 0.05 e or more.", "A Bader charge is not an oxidation state: in a salt it's usually smaller, and in an alloy it also counts how the atoms share the space.", "Our own script averages the atoms' charges, and gives any maximum of the density on a bond between two like atoms of a non-metal or metalloid to those atoms.", "The values leave out spin–orbit coupling.", "The remaining notes are on the crystal's structure and ground state.", "Without spin–orbit coupling, a narrow gap in r²SCAN+rVV10 of a compound of Sb, Te, Hg or Tl can be too wide as well as too narrow.", "With spin–orbit coupling a gap in r²SCAN+rVV10 is usually too narrow, so it needn't be nearer the real one than the gap without."], "caution": "The crystal's structure or ground state is in some doubt; see the notes after the results.", "structure": {"cell": {"a": 8.98, "b": 10.096, "c": 13.217, "beta": 114.03}, "sites": [["Ba", "4e", 0.0365, 0.1361, 0.3393], ["Ba", "4e", 0.4067, 0.1199, 0.1549], ["Sn", "4e", 0.3091, 0.6813, 0.9909], ["Te", "4e", 0.0701, 0.6339, 0.4612], ["Te", "4e", 0.2522, 0.6246, 0.7738], ["Te", "4e", 0.2693, 0.0285, 0.6118], ["Te", "4e", 0.3997, 0.1869, 0.8893]], "relaxed_in": "r²SCAN+rVV10", "starting_structure": "a guess, made by putting other elements into another crystal's structure, and relaxing or resizing it with learned potentials"}, "values": {"mean_charges_e": {"Ba": 1.44, "Sn": 0.73, "Te": -0.9}, "charges_of_unlike_sites_e": {"Te1": -0.82, "Te2": -0.9, "Te3": -0.92, "Te4": -0.95}, "mean_basin_volumes_Å3": {"Ba": 29.9, "Sn": 25.1, "Te": 47.2}}, "ground_state": {"method": "r²SCAN+rVV10", "program": "our DFT code", "energy_above_hull_meV_per_atom": 16, "magnetic_order": "none"}, "notes_on_the_results": {"notes": ["The remaining notes are on the crystal's structure and ground state.", "An estimate puts this formula's other structure higher. It rests on a stored DFT result in our DFT code's r²SCAN, shifted by a fit to the scale of our DFT code's r²SCAN+rVV10. Only the shift depends on a structure that a learned potential relaxed.", "The ground state's band edges weren't searched for again with spin–orbit coupling, so its gap with that may be too wide."]}, "run_times": {"this_property": ["Our DFT code, r²SCAN+rVV10 single point with Bader charges (28 atoms, 40 k-points): 48 s on 16 vCPUs (AMD EPYC)."]}}